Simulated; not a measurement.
{"series": "Ordered monolayers: R = butyl; bare ZrN(100); 4.77 molecules per nm²", "what_changes": "the head", "about": "These values are gathered from the members' own records, and the series may have further members that aren't given here. A pair of members is compared in the methods that have both. The methods disagree on it if two put it in opposite orders, each by more than any stated margin, and it's otherwise too close to tell if one is within that margin. Signs are counted likewise. A percentage is null where the mean size is within the margin. Agreement between methods doesn't show that they're right.", "quantities": [{"quantity": "the energy of the equation, per molecule, in eV", "methods_and_checks": ["Plane-wave PAW DFT in VASP 6.6.1, at 0 K with no vibrations. rev-vdW-DF2 relaxed the structures, and r²SCAN+rVV10, optB88-vdW and BEEF-vdW are single points on those. This slab is thin: with four more planes, one layer's change of work function went from 0.13 to 0.28 eV, and the energy moved by at most 0.05 eV (4%). These calculations missed our marks against measured monolayers, as their changes of work function are off by 69 to 87%, mostly too negative, and their energies are unchecked. A second, harder search of 55 random layers found a packing over 0.1 eV lower for 3 of them, by up to 0.3 eV (16%). It moved their changes of work function, which depend strongly on the packing, by about 0.14 eV (12%) on average, and by up to 1.6 eV."], "members": [{"member": "R–COOH → RCOO* + ½ H₂", "rev-vdW-DF2": -3.18, "r²SCAN+rVV10": -3.45, "optB88-vdW": -3.52, "BEEF-vdW": -2.98}, {"member": "R–NH₂ → RNH₂*", "rev-vdW-DF2": -1.18, "r²SCAN+rVV10": -1.25, "optB88-vdW": -1.36, "BEEF-vdW": -0.93}, {"member": "R–PO(OH)₂ → RPO₃H* + ½ H₂", "rev-vdW-DF2": -4.12, "r²SCAN+rVV10": -4.46, "optB88-vdW": -4.5, "BEEF-vdW": -3.74}, {"member": "R–SH → RS* + ½ H₂", "rev-vdW-DF2": -2.14, "r²SCAN+rVV10": -2.33, "optB88-vdW": -2.37, "BEEF-vdW": -1.86}], "agreement": {"margin": 0.1, "all methods": {"on_each_member's_sign": {"agree": 4, "disagree": 0}, "on_each_pair's_order": {"agree": 6, "disagree": 0}}, "r²SCAN+rVV10 against rev-vdW-DF2": {"on_each_member's_sign": {"agree": 4, "disagree": 0}, "on_each_pair's_order": {"agree": 6, "disagree": 0}, "mean_difference": -0.217, "mean_absolute_difference_as_percent_of_the_mean_size": 8.2, "mean_absolute_difference_in_changes_between_members_as_percent_of_their_mean_size": 9.0}, "optB88-vdW against rev-vdW-DF2": {"on_each_member's_sign": {"agree": 4, "disagree": 0}, "on_each_pair's_order": {"agree": 6, "disagree": 0}, "mean_difference": -0.282, "mean_absolute_difference_as_percent_of_the_mean_size": 10.6, "mean_absolute_difference_in_changes_between_members_as_percent_of_their_mean_size": 7.2}, "BEEF-vdW against rev-vdW-DF2": {"on_each_member's_sign": {"agree": 4, "disagree": 0}, "on_each_pair's_order": {"agree": 6, "disagree": 0}, "mean_difference": 0.277, "mean_absolute_difference_as_percent_of_the_mean_size": 10.5, "mean_absolute_difference_in_changes_between_members_as_percent_of_their_mean_size": 5.8}}}, {"quantity": "the change of work function, in eV"}]}